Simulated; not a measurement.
{"formula": "Ra2CeOsO6", "space_group": "Fm-3m", "property": "magnetic ordering temperature, exchange couplings and magnons", "method": {"name": "r²SCAN linear response, with a classical Monte Carlo", "program": "The DFT code and UppASD 6.0.2", "known_error": "Our tests had too few crystals with such spins to give its error, but a weak ferromagnet's temperature can be over ten times too high."}, "notes": ["These values belong to the calculated collinear order, which may well not be the real one, and another order would have others.", "The spins are turned slightly, with all the electrons free to relax, and the energy is mapped on E = −Σ J e·e over pairs of unit vectors, so a positive J favours parallel spins.", "The response is on a k-mesh of 256 points, with 212 empty bands and a smearing of 0.1 eV.", "The Curie–Weiss temperature is much rougher than an ordering temperature, and can have the wrong sign where couplings compete.", "The remaining notes are on the crystal's structure and ground state.", "Nearly all the compounds of Ra from which the hull is built are copies of like elements' compounds, so a missing competing phase is likelier than usual.", "r²SCAN leaves the 4f electron of trivalent Ce at the Fermi level, which can make an insulator a metal. A partly filled 4f shell has several states in r²SCAN, and a calculation can end in one that is up to 0.1 eV per atom above the lowest.", "Without a U, r²SCAN can turn an insulating oxide or halide with moments into a metal.", "The magnetic orders were compared without spin–orbit coupling, which is strong on Os, and can change which is lowest.", "r²SCAN can give a metal moments that are too large, or that the real one lacks, and can choose the wrong order."], "caution": "Some of these results are doubtful; see the notes after them.", "structure": {"cell": {"a": 8.542}, "sites": [["Ra", "8c", 0.25, 0.25, 0.25], ["Ce", "4a", 0, 0, 0], ["Os", "4b", 0.5, 0.5, 0.5], ["O", "24e", 0.2654, 0, 0]], "relaxed_in": "r²SCAN", "starting_structure": "a guess, made by putting other elements into another crystal's structure, with its cell estimated from like compounds, by learned potentials and a fit to DFT's volumes"}, "values": {"curie_temperature_K": null}, "ground_state": {"method": "r²SCAN", "program": "dft", "energy_above_hull_meV_per_atom": 0, "magnetic_order": "ferrimagnetic"}, "notes_on_the_results": {"notes": ["Because of the f moments of Ce, none of the figures below is given as a value.", "An oxide or a halide without a gap is often a false metal, whose couplings can be far from the real crystal's.", "In this calculation it is a metal. Its spins are Ce 0.24 and Os 1.85 μB, with what they induce around them. The moment on Ce (0.11 μB) counts as induced, and not as a spin. Spin–orbit coupling is left out, and the functional describes the f moments of Ce badly, so what follows may be far from the truth.", "The chief couplings in meV, each with the first atom's number of such neighbours and how their spins lie: Ce–Os −8.9 (4 at 4.27 Å, opposed), +1.9 (2 at 4.27 Å, parallel); Os–Os −4.9 (8 at 6.04 Å, opposed), +4.8 (4 at 6.04 Å, parallel), +2.1 (2 at 8.54 Å, parallel), −1.7 (2 at 8.54 Å, parallel), −0.5 (2 at 8.54 Å, parallel).", "All of one atom's couplings add up to: Ce +35.6, Os +76.9 meV. In such a sum each counts as positive where it favours this order. The model fades them out between 7 and 14 Å, and each sum is of the faded ones, though the chief couplings are given whole. Pairs that the crystal's symmetry relates have different couplings in this order, which no Heisenberg model on a rigid lattice would give. One cause may be that the order strains the cell, so that the pairs' lengths differ from those listed by up to 0.03 Å. The couplings are therefore averaged for all but the magnons, and then add up to: Ce +6.25, Os +11.5 meV. In the model, parallel spins lie 22 meV per spin above this order, with the structure held.", "Cooled in UppASD, the model ends in a spiral or canted state, 2.5 meV per spin below this order. That gain is 33.6% of the cooled state's energy. In that state the Ce–Os pairs at 4.27 Å that are parallel in this order have a mean cosine of −0.42, and the Os–Os pairs at 6.04 Å that are opposed in this order have a mean cosine of 0.00.", "In a classical Monte Carlo (UppASD) the cooled state orders at 26 K, against 65 K in mean field. That state isn't the collinear order that was calculated. Couplings from small turns may not hold so far from the calculated order, so they suggest only that turning some spins would lower it. Pairs with the small moments of Ce carry 38% of the couplings. Such moments change their size as they turn, which the model leaves out, so the temperatures are rough. The Curie–Weiss temperature is −87 K. In a ferrimagnet the Curie–Weiss temperature describes only the susceptibility far above the transition, and says little about the transition itself.", "The remaining notes are on the crystal's structure and ground state.", "The Os ions lie on a symmetry axis and, by a rough count from the net moment, may have their d level partly filled. Uniform strains that split it led to no clearly lower state, but no run started from a Jahn–Teller distortion that alternates from ion to ion. So r²SCAN could have missed a gap that needs such a distortion, or an order of the orbitals or charges.", "In its magnetic order, a distortion strains the crystal by up to 0.3% and shifts atoms by up to 0.03 Å, which is averaged out in the structure that is given.", "Spin–orbit coupling takes the ground state's density of states at the Fermi level from 0.39 to 0.48 per eV per atom."]}, "run_times": {"this_property": ["r²SCAN single point with exchange couplings (20 atoms, 256 k-points, spin-polarised): 37 min on 16 vCPUs (Intel Xeon).", "UppASD, classical Heisenberg Monte Carlo temperature scan with the model's ground state and spin waves (3 spins and 165 couplings per cell, supercells of some thousands of spins): 23 s on 16 vCPUs (Intel Xeon).", "Together these used 9.9 vCPU-hours."]}}